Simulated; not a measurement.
{"material": "Fm-3m K₂Pt(110) on Fd-3m La₂Zr₂O₇(110)", "family": "junctions of semiconductors and insulators", "design": {"substrate": "La2Zr2O7", "film": "K2Pt", "fit": 1}, "method": "One abrupt interface between two stoichiometric slabs in vacuum, at 0 K, with the film strained to the substrate. Indices are on the axes of each space group's standard setting. Each crystal was relaxed beforehand in r²SCAN+rVV10 in VASP. The learned potential PET-MAD ranked its faces and endings, and with D3 chose the arrangement, and but for magnetic metals and some other magnets set the film's thinning and inner displacements and each slab's far face, which DFT holds as they are. r²SCAN+rVV10 in our DFT code (PAW, 480 eV, dipole correction) relaxed up to 6 Å on each side of the interface, and the same atoms of each slab alone, for up to three pairs of endings. The values are those of the pair with the highest work of separation less the cost of its two cuts, which is the potential's less what the bare slabs gain in DFT. Band edges are those of the unstrained bulk crystals in HSE06, plus any spin–orbit shift from r²SCAN in VASP, lined up by the atoms' potentials in each slab's middle, and followed to the interface along any field there.", "check_against_measurements": {"summary": "The valence offsets were compared with published measurements on 103 pairs, whatever face was measured, and the conduction offsets on 40, many of them derived from measured gaps. They were 0.91 and 0.93 eV off (root mean square). Half of the valence offsets were within 0.38 eV, but 19 missed by over 1 eV, and the worst by 3.9 eV. Sorted afterwards, those with a face that is said to be made neutral by a partly filled plane, or with a warning of a field, did no better than predicting no change, and those with a gap of over 6 eV were about 1.2 eV off. The work and the dipole are unchecked. About a fifth of the library was added after this comparison: most of its magnets, ordered alloys and semimetals, every crystal of over 24 atoms, and those with Pr, Nd or a noble gas.", "properties": {"valence offset": {"bar": "missed, with a mean error in a change of 0.92 eV, against a bar of 0.35 and 1.76 for predicting no change", "least_change_taken_as_resolved": "0.95 eV"}, "conduction offset": {"bar": "missed, with a mean error in a change of 0.70 eV, against a bar of 0.35 and 1.42 for predicting no change", "least_change_taken_as_resolved": "0.95 eV"}}}, "known_limit": "Our DFT code often warns that a k-mesh, which is shifted off Γ, lacks the crystal's symmetry. For 107 bulk crystals with that warning, the HSE06 gaps were within 0.1 eV of VASP's. Its effect on the slabs is untested.", "warnings": ["Nothing tests how far the two crystals would react in time, or whether this interface could be grown. Other faces, endings or oxygen contents can give very different values."], "caution": "Some of these results are doubtful; see the notes after them.", "substrate": {"formula": "La2Zr2O7", "space_group": "Fd-3m", "lattice_lengths_A": [10.784, 10.784, 10.784], "face": "(110)", "cells_in_the_ending": 1, "outer_planes_before_relaxing": "O₂, LaZr at 0.3 Å, O₂ at 0.7 Å, La₂Zr₂O₆ at 2.2 Å (the cut goes through a plane of O₄, and leaves it partly filled, with O₂)", "on_the_relaxed_bare_face": "each element's outermost atom lies at a depth of 0.0 Å for O, 0.2 Å for La and 0.3 Å for Zr", "hse06_gap_eV": 5.55, "r2scan_rvv10_gap_without_spin_orbit_coupling_eV": 4.49, "spin_orbit_coupling_included": true, "bare_ionisation_energy_eV": 6.64, "bare_electron_affinity_eV": 1.1}, "film": {"formula": "K2Pt", "space_group": "Fm-3m", "lattice_lengths_A": [7.495, 7.495, 7.495], "face": "(110)", "cells_in_the_ending": 1, "outer_planes_before_relaxing": "K₂Pt, K₂Pt at 2.6 Å", "on_the_relaxed_bare_face": "each element's outermost atom lies at a depth of 0.0 Å for K and 0.2 Å for Pt", "note": "The lattice lengths are the unstrained crystal's, and the bare levels the strained film's.", "hse06_gap_eV": 1.82, "r2scan_rvv10_gap_without_spin_orbit_coupling_eV": 1.55, "spin_orbit_coupling_included": true, "bare_ionisation_energy_eV": 3.63, "bare_electron_affinity_eV": 1.8}, "fit": "2 cells of K₂Pt(110) on 1 of La₂Zr₂O₇(110), with [001] along [1-10], in 82.2 Å² and 164 atoms; the film is strained by +1.7% and +1.7% in the plane and −1.5% along its normal", "values": {"valence_offset_eV": 2.61, "conduction_offset_eV": -1.12, "work_of_separation_J_per_m2": 0.68, "shortest_distance_across_A": 2.59, "interface_dipole_eV": -0.41, "alignment": "straddling (type I), with the lower conduction edge in K₂Pt and the higher valence edge in K₂Pt"}, "standard_errors": {}, "definitions": {"valence_offset_eV": "The film's valence edge less the substrate's.", "conduction_offset_eV": "The film's conduction edge less the substrate's.", "work_of_separation_J_per_m2": "The energy to part the interface into two relaxed slabs, with the film still strained.", "shortest_distance_across_A": "The shortest distance between an atom of the substrate and one of the film.", "interface_dipole_eV": "How far joining raises the film's levels against the substrate's, from where a common vacuum level puts them."}, "search": ["the learned potential PET-MAD, with D3's dispersion, relaxed 32 placings, and has a work of separation of 0.68 J/m² for this one", "La₂Zr₂O₇ ends, before relaxing and in one cell of its face, in O₂, LaZr at 0.3 Å, O₂ at 0.7 Å, La₂Zr₂O₆ at 2.2 Å (the cut goes through a plane of O₄, and leaves it partly filled, with O₂)", "K₂Pt ends, before relaxing and in one cell of its face, in K₂Pt, K₂Pt at 2.6 Å"], "other_endings": [], "bonding": "shortest distance across 2.59 Å (K–O, the film's atom first); contacts within 1.17 times their covalent radii and 0.7 Å of both atoms' shortest: K–O 4.9 per nm² at 2.59–2.92 Å, Pt–La 1.2 per nm² at 2.63 Å", "structure": {"cell_A": [[7.625, 0.0, 0.0], [0.0, 10.784, 0.0], [0.0, 0.0, 56.0]], "symbols": "O O La Zr O O La La Zr Zr O O O O O O O O O O La La Zr Zr O O O O La La Zr Zr O O O O O O O O O O La La Zr Zr O O O O La La Zr Zr O O O O O O O O O O La La Zr Zr O O O O La La Zr Zr O O O O O O O O O O La La Zr Zr O O O O La La Zr Zr O O O O O O O O La Zr O O K K Pt K K Pt K K Pt K K Pt K K Pt K K Pt K K Pt K K Pt K K Pt K K Pt K K Pt K K Pt K K Pt K K Pt K K Pt K K Pt K K Pt K K Pt", "substrate_atoms": 110, "positions_from_the_learned_potential_A": [[5.93, 8.13, 6.79], [1.7, 8.14, 6.78], [3.81, 9.62, 7.01], [7.62, 9.26, 7.11], [1.49, 0.01, 7.34], [6.13, 0.01, 7.33], [1.93, 6.74, 8.79], [5.7, 6.74, 8.78], [1.81, 1.2, 8.95], [5.82, 1.2, 8.95], [3.81, 8.34, 8.82], [0.0, 5.55, 8.94], [0.0, 2.13, 8.88], [3.81, 0.68, 8.66], [0.0, 8.57, 8.94], [3.81, 5.23, 8.87], [1.6, 10.75, 10.47], [2.25, 2.71, 10.33], [5.37, 2.71, 10.32], [6.03, 10.75, 10.48], [7.62, 4.05, 10.63], [3.81, 9.31, 10.86], [7.62, 9.36, 10.85], [3.81, 4.12, 10.63], [6.03, 8.11, 11.11], [5.38, 5.39, 11.14], [2.24, 5.39, 11.14], [1.6, 8.11, 11.12], [5.72, 1.35, 12.67], [1.91, 1.35, 12.67], [5.72, 6.74, 12.67], [1.91, 6.74, 12.67], [0.0, 2.7, 12.67], [3.81, 0.0, 12.67], [3.81, 7.63, 12.67], [0.0, 5.85, 12.67], [3.81, 3.16, 12.67], [0.0, 10.32, 12.67], [5.39, 5.39, 14.25], [6.05, 8.09, 14.25], [1.58, 8.09, 14.25], [2.23, 5.39, 14.25], [3.81, 9.44, 14.58], [0.0, 4.04, 14.58], [3.81, 4.04, 14.58], [0.0, 9.44, 14.58], [2.23, 2.7, 14.91], [1.58, 0.0, 14.91], [6.05, 0.0, 14.91], [5.39, 2.7, 14.91], [1.91, 6.74, 16.49], [5.72, 6.74, 16.49], [1.91, 1.35, 16.49], [5.72, 1.35, 16.49], [3.81, 8.09, 16.49], [0.0, 5.39, 16.49], [0.0, 2.23, 16.49], [3.81, 0.46, 16.49], [0.0, 8.55, 16.49], [3.81, 4.93, 16.49], [1.58, 0.0, 18.07], [2.23, 2.7, 18.07], [5.39, 2.7, 18.07], [6.05, 0.0, 18.07], [0.0, 4.04, 18.39], [3.81, 9.44, 18.39], [0.0, 9.44, 18.39], [3.81, 4.04, 18.39], [6.05, 8.09, 18.72], [5.39, 5.39, 18.72], [2.23, 5.39, 18.72], [1.58, 8.09, 18.72], [5.72, 1.35, 20.3], [1.91, 1.35, 20.3], [5.72, 6.74, 20.3], [1.91, 6.74, 20.3], [0.0, 2.7, 20.3], [3.81, 0.0, 20.3], [3.81, 7.63, 20.3], [0.0, 5.85, 20.3], [3.81, 3.16, 20.3], [0.0, 10.32, 20.3], [5.37, 5.39, 21.84], [6.05, 8.11, 21.85], [1.58, 8.12, 21.85], [2.25, 5.4, 21.84], [3.81, 9.28, 22.09], [7.62, 4.06, 22.34], [3.81, 4.1, 22.33], [7.62, 9.39, 22.12], [2.22, 2.71, 22.64], [1.64, 10.74, 22.56], [5.99, 10.74, 22.56], [5.41, 2.72, 22.64], [1.94, 6.73, 24.11], [5.68, 6.73, 24.11], [1.82, 1.24, 24.06], [5.81, 1.24, 24.06], [3.81, 8.29, 24.12], [0.0, 5.53, 24.06], [0.0, 2.16, 24.2], [3.82, 1.01, 24.56], [7.62, 8.58, 24.02], [3.82, 5.2, 24.09], [1.47, 0.04, 25.7], [6.15, 0.04, 25.71], [3.83, 9.63, 26.07], [0.0, 9.23, 25.85], [6.0, 8.05, 26.21], [1.62, 8.04, 26.2], [5.55, 1.46, 49.22], [2.01, 1.46, 49.22], [3.78, 9.55, 49.06], [1.84, 9.55, 46.59], [5.72, 9.55, 46.6], [7.59, 1.46, 46.71], [5.67, 1.46, 44.03], [1.89, 1.45, 44.04], [3.78, 9.54, 44.04], [1.86, 9.54, 41.43], [5.71, 9.54, 41.43], [7.6, 1.46, 41.43], [5.67, 1.46, 38.82], [1.89, 1.45, 38.82], [3.78, 9.54, 38.82], [1.86, 9.54, 36.21], [5.71, 9.54, 36.21], [7.6, 1.46, 36.21], [5.67, 1.46, 33.6], [1.89, 1.45, 33.6], [3.78, 9.54, 33.6], [1.75, 9.58, 31.09], [5.82, 9.57, 31.09], [7.59, 1.47, 30.91], [5.7, 1.59, 28.16], [1.86, 1.6, 28.11], [3.78, 9.71, 28.73], [5.55, 6.85, 49.22], [2.01, 6.85, 49.22], [3.78, 4.15, 49.06], [1.84, 4.15, 46.59], [5.72, 4.15, 46.6], [7.59, 6.85, 46.71], [5.67, 6.85, 44.03], [1.89, 6.85, 44.04], [3.78, 4.15, 44.04], [1.86, 4.15, 41.43], [5.71, 4.15, 41.43], [7.6, 6.85, 41.43], [5.67, 6.85, 38.82], [1.89, 6.85, 38.82], [3.78, 4.15, 38.82], [1.86, 4.15, 36.21], [5.71, 4.15, 36.21], [7.6, 6.85, 36.21], [5.67, 6.85, 33.6], [1.89, 6.85, 33.6], [3.78, 4.15, 33.6], [1.85, 4.12, 31.04], [5.72, 4.12, 31.04], [7.6, 6.85, 31.0], [5.62, 6.75, 28.41], [1.97, 6.75, 28.41], [3.79, 4.11, 28.62]], "relaxed_positions_A": [[5.93, 8.13, 6.79], [1.7, 8.14, 6.78], [3.81, 9.62, 7.01], [7.62, 9.26, 7.11], [1.49, 0.01, 7.34], [6.13, 0.01, 7.33], [1.93, 6.74, 8.79], [5.7, 6.74, 8.78], [1.81, 1.2, 8.95], [5.82, 1.2, 8.95], [3.81, 8.34, 8.82], [0.0, 5.55, 8.94], [0.0, 2.13, 8.88], [3.81, 0.68, 8.66], [0.0, 8.57, 8.94], [3.81, 5.23, 8.87], [1.6, 10.75, 10.47], [2.25, 2.71, 10.33], [5.37, 2.71, 10.32], [6.03, 10.75, 10.48], [7.62, 4.05, 10.63], [3.81, 9.31, 10.86], [7.62, 9.36, 10.85], [3.81, 4.12, 10.63], [6.03, 8.11, 11.11], [5.38, 5.39, 11.14], [2.24, 5.39, 11.14], [1.6, 8.11, 11.12], [5.72, 1.35, 12.67], [1.91, 1.35, 12.67], [5.72, 6.74, 12.67], [1.91, 6.74, 12.67], [0.0, 2.7, 12.67], [3.81, 0.0, 12.67], [3.81, 7.63, 12.67], [0.0, 5.85, 12.67], [3.81, 3.16, 12.67], [0.0, 10.32, 12.67], [5.39, 5.39, 14.25], [6.05, 8.09, 14.25], [1.58, 8.09, 14.25], [2.23, 5.39, 14.25], [3.81, 9.44, 14.58], [0.0, 4.04, 14.58], [3.81, 4.04, 14.58], [0.0, 9.44, 14.58], [2.23, 2.7, 14.91], [1.58, 0.0, 14.91], [6.05, 0.0, 14.91], [5.39, 2.7, 14.91], [1.91, 6.74, 16.49], [5.72, 6.74, 16.49], [1.91, 1.35, 16.49], [5.72, 1.35, 16.49], [3.81, 8.09, 16.49], [0.0, 5.39, 16.49], [0.0, 2.23, 16.49], [3.81, 0.46, 16.49], [0.0, 8.55, 16.49], [3.81, 4.93, 16.49], [1.58, 0.0, 18.07], [2.23, 2.7, 18.07], [5.39, 2.7, 18.07], [6.05, 0.0, 18.07], [0.0, 4.04, 18.39], [3.81, 9.44, 18.39], [0.0, 9.44, 18.39], [3.81, 4.04, 18.39], [6.05, 8.09, 18.72], [5.39, 5.39, 18.72], [2.23, 5.39, 18.72], [1.58, 8.09, 18.72], [5.72, 1.35, 20.3], [1.91, 1.35, 20.3], [5.72, 6.74, 20.3], [1.91, 6.74, 20.3], [0.0, 2.7, 20.3], [3.81, 0.0, 20.3], [3.81, 7.63, 20.3], [0.0, 5.85, 20.3], [3.81, 3.16, 20.3], [0.0, 10.32, 20.3], [5.38, 5.39, 21.84], [6.04, 8.11, 21.85], [1.58, 8.1, 21.85], [2.25, 5.39, 21.84], [3.81, 9.29, 22.12], [7.63, 4.05, 22.34], [3.81, 4.1, 22.34], [7.62, 9.38, 22.13], [2.22, 2.71, 22.62], [1.63, 10.74, 22.55], [6.0, 10.74, 22.55], [5.41, 2.71, 22.62], [1.94, 6.72, 24.15], [5.69, 6.72, 24.15], [1.82, 1.24, 24.05], [5.81, 1.24, 24.05], [3.81, 8.26, 24.12], [-0.0, 5.52, 24.07], [-0.0, 2.17, 24.18], [3.81, 0.93, 24.49], [7.62, 8.58, 24.03], [3.81, 5.18, 24.09], [1.47, 0.04, 25.7], [6.15, 0.04, 25.7], [3.81, 9.63, 26.07], [-0.0, 9.24, 25.86], [6.0, 8.05, 26.2], [1.62, 8.05, 26.2], [5.56, 1.47, 49.19], [2.02, 1.47, 49.19], [3.79, 9.56, 49.03], [1.85, 9.56, 46.56], [5.73, 9.56, 46.57], [7.6, 1.47, 46.69], [5.68, 1.47, 44.01], [1.9, 1.47, 44.01], [3.79, 9.56, 44.01], [1.87, 9.56, 41.4], [5.72, 9.56, 41.4], [7.6, 1.47, 41.4], [5.68, 1.47, 38.79], [1.9, 1.47, 38.79], [3.79, 9.56, 38.79], [1.87, 9.56, 36.18], [5.72, 9.56, 36.18], [7.6, 1.47, 36.18], [5.68, 1.47, 33.57], [1.9, 1.47, 33.57], [3.79, 9.56, 33.57], [1.77, 9.6, 31.08], [5.82, 9.6, 31.08], [7.61, 1.47, 30.85], [5.72, 1.61, 28.12], [1.87, 1.61, 28.11], [3.8, 9.76, 28.7], [5.56, 6.86, 49.19], [2.02, 6.86, 49.19], [3.79, 4.17, 49.03], [1.85, 4.17, 46.56], [5.73, 4.17, 46.57], [7.6, 6.86, 46.69], [5.68, 6.86, 44.01], [1.9, 6.86, 44.01], [3.79, 4.16, 44.01], [1.87, 4.16, 41.4], [5.72, 4.16, 41.4], [7.6, 6.86, 41.4], [5.68, 6.86, 38.79], [1.9, 6.86, 38.79], [3.79, 4.16, 38.79], [1.87, 4.16, 36.18], [5.72, 4.16, 36.18], [7.6, 6.86, 36.18], [5.68, 6.86, 33.57], [1.9, 6.86, 33.57], [3.79, 4.16, 33.57], [1.88, 4.12, 30.97], [5.7, 4.12, 30.98], [7.61, 6.87, 30.96], [5.62, 6.77, 28.42], [1.98, 6.77, 28.43], [3.79, 4.14, 28.43]], "largest_force_eV_per_A": 0.076}, "notes_on_the_results": {"warnings": ["La₂Zr₂O₇'s bare levels, and so the dipole, are those of its partly filled plane, and may be far from a real surface's. So may the line-up, where the crystals hardly bond."]}, "run_times": ["structure search with the learned potential PET-MAD and D3 (164 atoms): 411 s on 16 vCPUs (AMD EPYC).", "r²SCAN+rVV10 potentials and edges of a bulk crystal in our DFT code, 2 runs (3 to 22 atoms): 7 to 9 s each on 16 vCPUs (AMD EPYC).", "HSE06 band edges of a bulk crystal in our DFT code (22 atoms): 13 s on 60 vCPUs (AMD EPYC).", "HSE06 band edges of a bulk crystal in our DFT code (3 atoms): 7 s on 16 vCPUs (AMD EPYC).", "r²SCAN+rVV10 relaxation of a slab in our DFT code, 3 runs (54 to 164 atoms): 33 to 534 s each on 16 vCPUs (AMD EPYC, Intel Xeon).", "r²SCAN+rVV10 single point of a slab in our DFT code, 3 runs (54 to 164 atoms): 43 to 238 s each on 16 vCPUs (AMD EPYC)."]}